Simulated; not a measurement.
{"formula": "YRh2Pt3", "space_group": "Cmmm", "property": "Bader charges", "method": {"name": "r²SCAN, with Bader's analysis of the density", "program": "our DFT code", "known_error": "In our tests on over 100 crystals, our DFT code's and VASP's mean charges of an element differed by 0.01 e in the median, and by about 0.3 e at most, in perchlorates, where our DFT code's match a calculation with all the electrons."}, "notes": ["Sites are numbered by element in the order of the structure's list, and are given only where an element's atoms differ by 0.05 e or more.", "A Bader charge is not an oxidation state: in a salt it's usually smaller, and in an alloy it also counts how the atoms share the space.", "Our own script averages the atoms' charges, and gives any maximum of the density on a bond between two like atoms of a non-metal or metalloid to those atoms.", "Electrons between the atoms, as in an electride, count as an atom's unless the density has a maximum there.", "The values leave out spin–orbit coupling."], "structure": {"cell": {"a": 5.206, "b": 9.169, "c": 4.38}, "sites": [["Y", "2a", 0, 0, 0], ["Pt", "2c", 0.5, 0, 0.5], ["Pt", "4i", 0, 0.3306, 0], ["Rh", "4f", 0.25, 0.25, 0.5]], "relaxed_in": "r²SCAN", "starting_structure": "a guess, made by putting other elements into a known structure and scaling its cell"}, "values": {"mean_charges_e": {"Y": 1.94, "Rh": -0.12, "Pt": -0.56}, "charges_of_unlike_sites_e": {"Pt1": -0.5, "Pt2": -0.6}, "mean_basin_volumes_Å3": {"Y": 14.8, "Pt": 18.8, "Rh": 16.7}}, "ground_state": {"method": "r²SCAN", "program": "our DFT code", "energy_above_hull_meV_per_atom": 75, "magnetic_order": "none"}, "run_times": {"this_property": ["Our DFT code, r²SCAN single point with Bader charges (6 atoms, 864 k-points): 24 s on 4 vCPUs (AMD EPYC)."]}}